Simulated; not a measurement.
{"property": "segregation of a dopant, solute or vacancy to a planar fault", "host": "CdSe", "host_structure": "wurtzite", "fault": "I2 stacking fault on (0 0 0 1)", "guest": "Cu on a site of Cd, at a charge of −1", "series": ["Guests on sites of Cd at the I2 stacking fault on (0 0 0 1) in wurtzite CdSe"], "definition": "A segregation energy is that of the cell with the guest at a site, less that with it at the reference, 13.7 Å from the fault's middle. A negative one means that the fault binds the guest. The cell has a uniform background of opposite charge, and no free carriers. The record is for this charge alone, which needn't be the stable one. The fault is polar: in r²SCAN an electron's potential energy steps by −0.051 eV across it, as the height rises towards the cation face. So a negative guest lies 0.051 eV higher anywhere below the fault, until free carriers screen the step. Its energies are shifted to count from the crystal on the other side, with the repeated cell's own field taken out. Every method takes r²SCAN's step, so they agree more than they otherwise would. ", "method": "r²SCAN in VASP 6.6.1, with plane waves and PAW, in a fixed periodic cell of 192 sites, in which the faults lie 28 Å apart and the guest 15.1 Å from its images. The learned potential PET-MAD, which knows no charge, relaxed 20 starts, with the guest or its neighbours pushed off each site. r²SCAN relaxed every atom, from each ideal site, shaken and without symmetry. It took the PAW files Se, Cd and Cu, and our own optimiser moved the atoms. Any Bader charges are critic2's, on VASP's grid, and any moments are within the PAW spheres. The plane waves had a cutoff of 370 eV, with Gaussian smearing of 0.01 eV, and energies are taken to zero width. The k-mesh was 2×2×1, shifted off Γ. Each final structure was run with and without spin, unless it had closed shells and a gap of over 0.4 eV, and the lower state kept. HSE06 and PBEsol repeated the main sites as single points on r²SCAN's structures, at 370 and 370 eV. The structures were scaled by 0.992 for PBEsol, which brings the pure host to that functional's own volume. HSE06 began from r²SCAN's spin, at the one k-point (¼, ¼, ¼) and with a coarser grid for the orbitals, and its energies add r²SCAN's change from those to its own mesh and grid. There is no spin–orbit coupling, and no vibration or temperature. Neighbours are listed out to 3.24 Å, or to 1.22 times the nearest one's distance if that is more. The clean fault's and the perfect crystal's values are from smaller cells, with their own meshes and cutoffs. VASP's warning BRMIX is harmless where it comes from starting a charged cell with neutral atoms' densities.", "known_errors": "No segregation energy has been checked against a measurement. Wider or longer cells moved ten guests' energies by 0.003 eV (3%) on average, and at most by 0.019. A search with about three times the starts, and harder shakes, changed one of 32 cases drawn at random by over 0.01 eV: an interstitial H, by 0.08. None of those guests had a lone pair. Any checks and tests that are quoted were made in another program, our DFT code, on like cells. On 33 cases in semiconductors, the two programs' segregation energies differed on average by 0.005 eV (2%) in r²SCAN and 0.004 (2%) in HSE06, and at most by 0.04 of 1.5 eV.", "segregation_energy_on_the_site_nearest_the_fault's_middle_eV": {"r2SCAN": 0.003, "HSE06": 0.007, "PBEsol": 0.003}, "agreement": "Every method is within 0.01 of zero.", "lowest_site_near_the_fault": {"height_ang": 3.98, "segregation_energy_eV": {"r2SCAN": -0.004, "HSE06": 0.003, "PBEsol": -0.001}}, "sites": [{"height_ang": 0.44, "segregation_energy_eV": {"r2SCAN": 0.003, "HSE06": 0.007, "PBEsol": 0.003}, "r2SCAN": {"without_the_guest": {"stacking": "cubic", "neighbours_ang": "4 Se at 2.660"}, "neighbours_ang": "4 Se at 2.443", "move_off_the_site_ang": 0.02, "bader_charge_e": 0.4, "gap_on_a_mesh_that_misses_the_band_edges_eV": 1.01}}, {"height_ang": -3.11, "segregation_energy_eV": {"r2SCAN": 0.03, "HSE06": 0.04, "PBEsol": 0.028}, "r2SCAN": {"without_the_guest": {"stacking": "cubic", "neighbours_ang": "3 Se at 2.658, 1 Se at 2.663"}, "neighbours_ang": "1 Se at 2.435, 3 Se at 2.443", "move_off_the_site_ang": 0.03, "bader_charge_e": 0.4, "gap_on_a_mesh_that_misses_the_band_edges_eV": 0.97}}, {"height_ang": 3.98, "segregation_energy_eV": {"r2SCAN": -0.004, "HSE06": 0.003, "PBEsol": -0.001}, "r2SCAN": {"without_the_guest": {"stacking": "hexagonal", "neighbours_ang": "4 Se at 2.662"}, "neighbours_ang": "3 Se at 2.442, 1 Se at 2.448", "move_off_the_site_ang": 0.01, "bader_charge_e": 0.4, "gap_on_a_mesh_that_misses_the_band_edges_eV": 1.01}}, {"height_ang": 11.07, "segregation_energy_eV": {"r2SCAN": 0.0}, "r2SCAN": {"without_the_guest": {"stacking": "hexagonal", "neighbours_ang": "4 Se at 2.661"}, "neighbours_ang": "4 Se at 2.444", "move_off_the_site_ang": 0.03, "bader_charge_e": 0.4, "gap_on_a_mesh_that_misses_the_band_edges_eV": 0.96}}, {"height_ang": -13.74, "role": "the reference", "stands_at_eV": 0.051, "r2SCAN": {"without_the_guest": {"stacking": "hexagonal", "neighbours_ang": "4 Se at 2.661"}, "neighbours_ang": "4 Se at 2.443", "move_off_the_site_ang": 0.02, "bader_charge_e": 0.4, "gap_on_a_mesh_that_misses_the_band_edges_eV": 0.94}}], "clean_fault_r2SCAN": {"energy_mJ_per_m2": 1.7, "expansion_along_the_normal_ang": 0.0, "volume_for_each_site_ang3": 29.0}, "perfect_crystal_r2SCAN": {"space_group": "P6_3mc (186)", "unstrained_cell_to_which_the_indices_refer": {"a_ang": 4.347, "b_ang": 4.347, "c_ang": 7.089, "alpha": 90.0, "beta": 90.0, "gamma": 120.0}, "bulk_modulus_at_fixed_shape_and_sites_GPa": 52, "unstrained_gap_on_its_own_denser_mesh_eV": 1.08}, "structures_r2SCAN": {"about": "The atoms are those nearest the guest, in Å from it, with z along the fault's normal.", "cell_ang": [[13.04, -7.529, 0.0], [0.0, 15.057, 0.0], [-2.173, -1.255, 28.355]], "at_a_height_of_0.44_ang": ["Cu 0.000 0.000 0.000", "Se -0.001 0.000 2.442", "Se -1.996 -1.151 -0.812", "Se 0.000 2.304 -0.810", "Se 1.997 -1.151 -0.811", "Cd 0.000 -2.422 3.472", "Cd 2.097 1.212 3.471", "Cd -2.097 1.212 3.472", "Cd 2.149 -1.243 -3.437", "Cd -0.004 2.484 -3.437", "Cd -2.155 -1.243 -3.439", "Cd 2.155 -3.665 -0.037", "Cd -2.157 -3.664 -0.037", "Cd 4.253 -0.032 -0.037", "Cd -4.253 -0.033 -0.038", "Cd -2.097 3.700 -0.037", "Cd 2.097 3.701 -0.037"], "at_the_reference": ["Cu 0.000 0.000 0.000", "Se 1.992 1.151 -0.820", "Se -0.002 -2.301 -0.820", "Se -1.995 1.148 -0.820", "Se -0.002 0.000 2.444", "Cd 2.095 1.210 3.476", "Cd -0.001 -2.422 3.476", "Cd -2.099 1.211 3.476", "Cd 2.136 1.235 -3.448", "Cd -0.007 -2.476 -3.448", "Cd -2.149 1.234 -3.448", "Cd 2.149 3.663 -0.040", "Cd 4.246 0.030 -0.039", "Cd 2.093 -3.698 -0.040", "Cd -2.156 3.662 -0.040", "Cd -2.100 -3.696 -0.042", "Cd -4.252 0.031 -0.041", "Se -0.006 -0.002 -4.450"]}, "run_times": ["r²SCAN relaxation of the perfect crystal, in VASP (4 atoms): 225 s on 16 vCPUs (AMD EPYC).", "r²SCAN relaxation of a fault, with single points of it and of the perfect crystal, in VASP, 2 runs (16 to 28 atoms): 248 to 739 s each on 32 vCPUs (AMD EPYC).", "a search of a guest's sites and forms on the learned potential PET-MAD (192 atoms): 71 s on 16 vCPUs (AMD EPYC).", "r²SCAN runs of the wide cell without a guest, in VASP, 2 runs (192 atoms): 1,709 to 6,526 s each on 32 vCPUs (AMD EPYC).", "r²SCAN relaxation and single point of a guest at one site, in VASP, 5 runs (192 atoms): 5,613 to 19,161 s each on 32 vCPUs (AMD EPYC, Intel Xeon).", "HSE06 single points on r²SCAN's structures, in VASP, 4 runs (192 atoms): 8,503 to 11,089 s each on 32 vCPUs (AMD EPYC).", "PBEsol search for the perfect crystal's volume, in VASP (4 atoms): 29 s on 16 vCPUs (Intel Xeon).", "PBEsol single points on r²SCAN's structures, in VASP, 4 runs (192 atoms): 2,321 to 3,472 s each on 32 vCPUs (AMD EPYC)."]}